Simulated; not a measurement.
{"formula": "Ba3Sr2Ti5O15", "space_group": "C2/m", "property": "relaxed structure and ground state", "method": {"name": "optB88-vdW", "program": "VASP 6.6.1", "in_general": "The crystal is relaxed with density functional theory in VASP, a plane-wave PAW code, using optB88-vdW, a nonlocal van der Waals functional, with spin. DFT starts from a learned potential's guess (PET-MAD or PET-OMat) where that lies near the starting structure, and from the starting structure too where the guess goes far. A few collinear magnetic orders are tried wherever a moment survives, and the relaxation keeps the starting symmetry unless such an order lowers it. All this is at 0 K, for perfectly ordered crystals, without zero-point energy, spin–orbit coupling or a Hubbard U. VASP gives the energies, forces and stresses, and our own optimiser moves the atoms and the cell, with the stress corrected for the finite cutoff.", "caveats": ["The real crystal has Ba and Sr at random. This is an ordered model of it, in a supercell of five formula units, which isn't cubic."]}, "structure": {"cell": {"a": 16.847, "b": 5.621, "c": 6.884, "beta": 105.79}, "sites": [["Ba", "2a", 0, 0, 0], ["Ba", "4i", 0.4001, 0, 0.6015], ["Sr", "4i", 0.1997, 0, 0.8005], ["Ti", "2c", 0, 0, 0.5], ["Ti", "4i", 0.2011, 0, 0.2999], ["Ti", "4i", 0.3979, 0, 0.0995], ["O", "2b", 0, 0.5, 0], ["O", "4f", 0.25, 0.25, 0.5], ["O", "4i", 0.1006, 0, 0.3995], ["O", "4i", 0.2994, 0, 0.199], ["O", "8j", 0.0522, 0.2476, 0.7002], ["O", "8j", 0.1532, 0.2504, 0.0972]], "relaxed_in": "optB88-vdW", "starting_structure": "a guess, made by putting Sr on some of the Ba sites of a supercell of BaTiO3", "before_relaxation": {"space_group": "C2/m", "cell": {"a": 16.793, "b": 5.598, "c": 6.856, "beta": 105.79}, "sites": [["Ba", "2a", 0, 0, 0], ["Ba", "4i", 0.4, 0, 0.6], ["Sr", "4i", 0.2, 0, 0.8], ["Ti", "2c", 0, 0, 0.5], ["Ti", "4i", 0.2, 0, 0.3], ["Ti", "4i", 0.4, 0, 0.1], ["O", "2b", 0, 0.5, 0], ["O", "4f", 0.25, 0.25, 0.5], ["O", "4i", 0.1, 0, 0.4], ["O", "4i", 0.3, 0, 0.2], ["O", "8j", 0.05, 0.25, 0.7], ["O", "8j", 0.15, 0.25, 0.1]]}}, "values": {"volume_Å3_per_atom": 12.55, "density_g_per_cm3": 5.65, "formation_energy_eV_per_atom": -3.449, "band_gap_eV": 1.82, "least_direct_gap_eV": 1.93, "magnetic_order": "none"}, "notes_on_the_results": {"notes": ["Relaxed Ba₃Sr₂Ti₅O₁₅: space group C2/m, 25 atoms in the primitive cell, 12.55 Å³ per atom, 5.65 g/cm³", "Neighbours: Ba1 and Ba2 have 12 O at 2.80 to 2.85 Å [BaO₁₂ cuboctahedron]. Sr has 12 O at 2.76 to 2.82 Å [SrO₁₂ cuboctahedron]. Ti1, Ti2 and Ti3 have 6 O at 1.96 to 2.02 Å [TiO₆ octahedron]. O1 has 2 Ti at 2.02 Å (180° apart) and 4 Ba (2 at 2.80 and 2 at 2.81 Å). O2 and O6 have 2 Ti at 1.98 to 1.99 Å (178 to 180° apart), 2 Ba at 2.81 to 2.85 Å and 2 Sr at 2.76 to 2.82 Å. O3 and O5 have 2 Ti at 1.99 to 2.00 Å (179 to 180° apart), 3 Ba at 2.81 to 2.84 Å and 1 Sr at 2.77 to 2.81 Å. O4 has 2 Ti at 1.96 Å (180° apart), 3 Sr (1 at 2.80 and 2 at 2.81 Å) and 1 Ba at 2.83 Å. The shortest Sr–Ti distance is 3.41 Å, Ba–Ti 3.43 Å, Ti–Ti 3.92 Å, Ba–Sr 3.97 Å, Ba–Ba 3.97 Å and Sr–Sr 3.97 Å.", "Formation energy: −3.449 eV per atom, from bcc Ba (space group Im-3m), fcc Sr (space group Fm-3m), hcp Ti (space group P6_3/mmc) and O₂ molecules.", "Magnetism: no moments survive from a start with parallel spins.", "Band gap (optB88-vdW): 1.82 eV, indirect, from the zone-boundary point k = (1, 0, −0.5) to Γ. The least direct gap is 1.93 eV, at a point near k = (0.1, 0.06, 0.11). Here k is in the reciprocal axes of the conventional cell."]}, "run_times": {"this_calculation": ["The learned potential PET-MAD, first guess at the structure, which DFT may not use (25 atoms): 16 s on 4 vCPUs (AMD EPYC).", "VASP, optB88-vdW single point, 2 runs (25 atoms): 2.1 min (16 k-points, spin-polarised, light settings) and 4.2 min (72 k-points) on 32 vCPUs.", "The learned potential PET-OMat, finite-difference Hessian to precondition DFT's relaxation (25 atoms): 10 s on 4 vCPUs (Intel Xeon).", "VASP, optB88-vdW relaxation (25 atoms, 16 k-points, 3 steps): 3.3 min on 32 vCPUs (Intel Xeon).", "VASP, optB88-vdW single point with band energies (25 atoms, 36 k-points, bands at 202 k-points): 19 min on 32 vCPUs (AMD EPYC).", "Together these used 15 vCPU-hours."]}}